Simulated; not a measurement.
{"film": "amorphous InGaZnO₄ (cooled at 270 K/ps)", "defect": "one F in place of an O", "series": "F atoms in place of O in amorphous InGaZnO₄ (cooled at 270 K/ps), from site to site", "method": "Plane-wave PAW DFT in our DFT code, at the one k-point (¼, ¼, ¼) and at the film's own fixed lattice. r²SCAN found the structures, with the middle of a smooth cutoff at 330 eV in the searches and then at 540 eV. HSE06, DD-PBE0 and HISS are single points at those structures, at 510 eV. DD-PBE0 has 1/ε∞ = 0.279 of exact exchange, by the film's calculated ε∞, and HISS is a double range-separated hybrid. An even number of electrons was relaxed without spin, and then tested for a lower magnetic state in r²SCAN, but not in the hybrids. \"HSE06, relaxed\" is no single point, but has each structure converged again in HSE06. At each charge DFT relaxed starting structures about the site. Where a first round of those gave a form of the wanted sort, with an even number of electrons, a learned potential proposed more. The lowest form of that sort was taken, which needn't be the lowest in the cell. Where hops were searched, it then settled, step by step, into any lower minimum that it reaches with its charge kept, either over less than 0.2 eV or, if that minimum is no hop away, by a way no higher than its lowest hop. The film wasn't annealed about it. At +1 it's the ion F⁻ at the chosen O's site, or within 2.5 Å of it. At −1, r²SCAN searched for a form that traps two further electrons on metals, of which one lies within 4.2 Å of that site or of the ion. Where there is none, or the level (+1/−1) lies over the conduction edge, it's a shallow donor as far as this search shows, and any such trap is at most metastable. Its starts had the ion at or beside its site, so that form and level are for an ion that has had no time to diffuse away. Parting into a neutral vacancy and a distant ion is often lower, and is estimated apart, where both were calculated. That adds the vacancy's formation energy to that of the added ion that is its cell's lowest in r²SCAN, with no interaction or barrier. Charge 0 wasn't searched, since all three traps of one electron that we tested gave it to the band in a larger cell. A hop moves the defect by over 1.5 Å, or changes which anions are bonded to each other. It keeps its charge all the way, and in r²SCAN has a barrier back of at least 0.15 eV. Ways on which the charge leaves for a band weren't aimed at, and don't count. A move of under 2.5 Å counts only if the ion both loses a metal and gains one. Changing places with an O was hardly searched. A hop may only cross the void that it's in, and leaving that can take several times as much, so the lowest doesn't show how mobile it is. Its hops were aimed at places between the film's atoms. Most leave its own site vacant, though an O may move in. Those by way of a second vacancy, which may be far lower, weren't searched. A hop's barrier is r²SCAN's highest saddle over the start, with no zero-point energy or correction for images. Where it has several, those within 0.1 eV of that one were tested too, and some lower ones, as where its prefactor is large. Its rate adds the waiting time over any of them that lengthens the wait by a quarter or more in some method. An untested one may still be the slowest. A rate is along that one way, and counts no time in any minimum but the start. A hop's end may fall further. A single hop may be undone, so these aren't the activation energies of diffusion. Climbing-image nudged elastic bands (NEBs) ran towards the likeliest neighbouring minima. A saddle was sought at each hump, and any that converged was relaxed down both sides, until saddles, or NEBs with no hump, joined the two ends, or a few rounds had run. The lowest hops found are given, with each sort of end in turn. Rates are from harmonic transition-state theory with quantum modes and no thermal expansion, times Skodje and Truhlar's tunnelling factor for a parabolic barrier. A prefactor is one saddle's rate divided by exp(−barrier/kT), so it includes the zero-point energy, which the barrier leaves out. Every method's rate has r²SCAN's prefactor, in which any other mode within 15 cm⁻¹ of zero counts as 15. The modes are the whole cell's, at the lower cutoff. Structures and charges are r²SCAN's. A way that was still unjoined after a few rounds of NEBs was dropped, unless those put it under every joined hop, in which case more were run. In, Ga and Zn count as bonded to O, F or N within 2.65, 2.35 and 2.5 Å, and to Cl within 0.35 more. Two anions are bonded within 2.1 Å, or 2.3 with Cl. A metal's count of O leaves out an added O₂. Its bond to O is broken or made if it passes that length by 0.15 Å on both sides.", "film's_making": "The film is modelled by 8 cubic, periodic and stoichiometric cells of 168 atoms, with no surface and no hydrogen of their own. A learned potential cooled each from a melt, at 270 K/ps from 1,900 to 700 K, at no pressure. r²SCAN relaxed the cells to zero pressure, though a cube keeps a shear stress of about 1 GPa, and aged them: it put a vacancy (neutral, and +2) or a proton at each O, or a hydride beside each metal atom, relaxed, undid that and relaxed again, and kept any form that was over 0.04 eV lower with no O–O or metal–metal bond. A wider search can still find lower ones. A sputtered or ALD film isn't made so, and its structure may differ.", "known_errors": "At 14 sites of seven such defects in two compositions, r²SCAN's search was repeated with about twice the starts and paths. Two, of F and Cl in an O's place, found lower starts and hadn't ended. Of the others' 14 lowest barriers, eight stayed within 0.05 eV, and six fell, by 3 to 23%, so a lower hop is often missed. Converged again in cells four times as large, in r²SCAN at the lower cutoff, 13 barriers moved by 0.06 eV (root mean square; 4% of their mean), and one of them by about 20%. Another, which moves 26 atoms, didn't converge there. At the same structures, 94 r²SCAN barriers, none of them O₂'s, differed in VASP by 0.05 eV (root mean square; 4% of their mean), and the oxide ion's by 9%. Against the RPA at the same structures, 131 barriers of F, Cl, N₂ and the oxide ion differed by 8% in r²SCAN, 4% in HSE06, 5% in DD-PBE0 and 14% in HISS (root mean squares, over their mean of 1.3 eV). These defects' prefactors weren't tested, and nor was the harmonic approximation.", "lab_check": "We know of no measured barrier or rate that is surely this defect's, so these values are unchecked.", "cell": {"atoms": "In24 Ga24 Zn24 O96", "side_Å": 12.91, "film's_density_g/cm³": 5.75}, "site": "cell 5, site 122 (InGa2), an O that was chosen at random, apart from its cell's others, though its defect then led to a lower form of the cell", "charges": [{"charge": "+1", "start": {"it_is": "a fluoride ion", "its_anions": [{"atom": "F", "its_metals_(and_how_many_O_each_has)": "Ga at 1.92 Å (4 O), In at 2.24 Å (4 O)", "Bader_charge_e": -0.79}]}, "search": "36 relaxations at neighbouring places, 21 NEBs and 20 saddles, some of which may be the same", "hops": [{"hop": "F moves to another place", "its_move_Å": 2.28, "its_metals": {"kept": "In", "lost": "Ga", "gained": "Zn"}, "from_its_site_at_the_start_and_the_end_Å": [0.3, 2.2], "an_O_ends_within_1_Å_of_where_it_was": true, "saddles_on_the_way": 1, "film's_change": {"furthest_move": "F by 2.28 Å", "move_over_0.5_Å": "1 F, 6 O, 1 Zn and 2 Ga", "bonds_broken": "1 In–O, 1 Ga–O and 5 Zn–O", "bonds_made": "1 In–O, 1 Ga–O and 4 Zn–O"}, "saddle": {"its_unstable_mode_moves_most": "O", "its_anions": [{"atom": "F", "its_metals_(and_how_many_O_each_has)": "In at 2.09 Å (5 O), Ga at 2.18 Å (4 O)", "Bader_charge_e": -0.8}], "moving_O's_metals": "Ga at 1.81 Å (4 O), Ga at 1.84 Å (4 O), In at 2.61 Å (5 O)", "atoms_within_3.5_Å_of_the_moving_O_xyz": "O 0.00 0.00 0.00; Ga -0.72 0.42 -1.60; Ga -0.47 0.05 1.78; Ga 2.09 1.11 -0.42; O 0.89 1.39 -1.98; O 0.11 -1.76 1.92; In -0.91 -2.44 0.19; F -2.05 -1.24 -1.09; O 0.04 1.71 2.20; O 0.74 -2.55 -1.26; O 2.46 0.89 1.44; O -2.19 1.41 -1.93; O -0.54 -0.66 -3.14", "imaginary_wavenumber_cm⁻¹": 141}, "end": {"it_is": "a fluoride ion", "its_anions": [{"atom": "F", "its_metals_(and_how_many_O_each_has)": "Zn at 2.02 Å (4 O), In at 2.13 Å (5 O)", "Bader_charge_e": -0.8}]}, "end_over_the_start_eV": {"r²SCAN": 0.34, "HSE06": 0.34, "DD-PBE0": 0.33, "HISS": 0.34, "HSE06, relaxed": 0.33}, "barrier_eV": {"r²SCAN": 1.22, "HSE06": 1.25, "DD-PBE0": 1.27, "HISS": 1.37, "HSE06, relaxed": 1.25}, "barrier's_range_across_methods": {"eV": 0.15, "percent_of_their_mean": 11}, "zero-point_change_eV": -0.03, "rates": {"100 °C": {"prefactor_THz": 34.0, "log10_of_the_rate_per_second": {"r²SCAN": -3.0, "HSE06": -3.4, "DD-PBE0": -3.6, "HISS": -4.9, "HSE06, relaxed": -3.3}, "range_in_decades": 2.0}, "250 °C": {"prefactor_THz": 31.0, "log10_of_the_rate_per_second": {"r²SCAN": 1.7, "HSE06": 1.5, "DD-PBE0": 1.3, "HISS": 0.3, "HSE06, relaxed": 1.5}, "range_in_decades": 1.4}, "400 °C": {"prefactor_THz": 30.0, "log10_of_the_rate_per_second": {"r²SCAN": 4.3, "HSE06": 4.1, "DD-PBE0": 4.0, "HISS": 3.3, "HSE06, relaxed": 4.1}, "range_in_decades": 1.1}}}], "barriers_of_the_other_hops_that_were_found,_in_r²SCAN_at_the_lower_cutoff_eV": [1.69, 1.9, 2.87], "notes": ["While its hops were searched, it settled 0.08 eV under the first search's lowest form, in r²SCAN, and they start from there.", "r²SCAN's search also met a minimum 0.29 eV under the start, with the defect 3.1 Å away and 2 of the atoms moved by over 0.5 Å."]}], "note_on_the_runs": "A run of rough relaxations has up to four, with the time of all and the steps of the longest.", "run_times": ["rough r²SCAN relaxations of a search, in our DFT code, 40 runs (168 atoms): 311 to 1,707 s each on 4 vCPUs (AMD EPYC, Intel Xeon).", "rough r²SCAN bands, with their saddles and descents, in our DFT code, 97 runs (168 atoms): 210 to 10,400 s each on 4 vCPUs (AMD EPYC, Intel Xeon).", "r²SCAN saddle search and single point, in our DFT code (168 atoms): 315 s on 8 vCPUs (AMD EPYC).", "single points in HSE06, DD-PBE0, HISS, with the search for lower states, in our DFT code, 2 runs (168 atoms): 43 s each on one H100.", "HSE06 saddle search and single point, in our DFT code (168 atoms): 45 s on one H100.", "r²SCAN relaxation and single point, in our DFT code (168 atoms): 285 s on 8 vCPUs (Intel Xeon).", "HSE06 relaxation and single point, in our DFT code (168 atoms): 33 s on one H100.", "the whole cell's rough r²SCAN force constants, by finite differences, in our DFT code, 2 runs (168 atoms): 205 to 207 s each on one H100."]}